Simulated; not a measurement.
{"series": "Local modes of N_O–F_i in α-quartz SiO₂, by charge", "what_changes": "the charge", "about": "These values are gathered from the members' own records, and the series may have further members that aren't given here. A pair of members is compared in the methods that have both. The methods disagree on it if two put it in opposite orders, each by more than any stated margin, and it's otherwise too close to tell if one is within that margin. Signs are counted likewise. A percentage is null where the mean size is within the margin. Agreement between methods doesn't show that they're right.", "quantities": [{"quantity": "the harmonic wavenumber of the highest local vibrational mode of the defect's light atoms and their neighbours, in cm⁻¹", "methods_and_checks": ["Plane-wave PAW DFT in VASP, by finite displacements, in cells of 64 to 224 sites. Each method relaxes the defect itself, on one fixed lattice. A mode counts as local only outside the host's phonon bands, so a defect with none may still vibrate faster than one whose mode lies in a gap between them. Another method's value is for the mode that is highest in r²SCAN, though it may not be that method's own highest. It's r²SCAN's value times their ratio, which may be from a smaller cell or fewer k-points. A small v is a vacancy. For modes of heavier atoms, r²SCAN passed a check against 45 measured lines in semiconductors, with none in an oxide. It found no mode for one. Its harmonic values of the rest were 2.0% off on average and 9% at worst, and its changes between defects in one host were 8% off, with the right sign in 269 of the 270 that were over 3%. HSE06 was about 2% off, and PBEsol and RPBE 3 to 4% too low."], "members": [{"member": "-1", "note": "In r²SCAN it lies in the gap between the host's phonon bands, from 861 to 1062 cm⁻¹. The light atom with the largest share is N (55%), which is nearest to Si at 1.69 Å and Si at 1.73 Å.", "r²SCAN": 1023.0, "HSE06": 1034.0, "PBEsol": 1007.0, "RPBE": 991.0}, {"member": "0", "note": "In r²SCAN it lies in the gap between the host's phonon bands, from 861 to 1062 cm⁻¹. The light atom with the largest share is N (57%), which is nearest to F at 1.44 Å and Si at 1.71 Å.", "r²SCAN": 979.0, "HSE06": 1059.0, "PBEsol": 981.0, "RPBE": 950.0}], "agreement": {"margin": 10.0, "all methods": {"on_each_member's_sign": {"agree": 2, "disagree": 0}, "on_each_pair's_order": {"agree": 0, "disagree": 1}}, "HSE06 against r²SCAN": {"on_each_member's_sign": {"agree": 2, "disagree": 0}, "on_each_pair's_order": {"agree": 0, "disagree": 1}, "mean_difference": 45.5, "mean_absolute_difference_as_percent_of_the_mean_size": 4.5, "mean_absolute_difference_in_changes_between_members_as_percent_of_their_mean_size": 156.8}, "PBEsol against r²SCAN": {"on_each_member's_sign": {"agree": 2, "disagree": 0}, "on_each_pair's_order": {"agree": 1, "disagree": 0}, "mean_difference": -7.0, "mean_absolute_difference_as_percent_of_the_mean_size": 0.9, "mean_absolute_difference_in_changes_between_members_as_percent_of_their_mean_size": 40.9}, "RPBE against r²SCAN": {"on_each_member's_sign": {"agree": 2, "disagree": 0}, "on_each_pair's_order": {"agree": 1, "disagree": 0}, "mean_difference": -30.5, "mean_absolute_difference_as_percent_of_the_mean_size": 3.0, "mean_absolute_difference_in_changes_between_members_as_percent_of_their_mean_size": 6.8}}}]}